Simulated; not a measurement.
{"film": "amorphous In–Ga–Zn oxide (In:Ga:Zn = 2:1:1)", "defect": "an added N₂ molecule", "method": "Plane-wave PAW DFT in our DFT code, at the one k-point (¼, ¼, ¼) and at the film's own fixed lattice. r²SCAN found the structures, with the middle of a smooth cutoff at 330 eV in the searches and then at 540 eV. HSE06, DD-PBE0 and HISS are single points at those structures, at 510 eV. DD-PBE0 has 1/ε∞ = 0.267 of exact exchange, by the film's calculated ε∞, and HISS is a double range-separated hybrid. An even number of electrons was relaxed without spin, and then tested for a lower magnetic state in r²SCAN, but not in the hybrids. \"HSE06, relaxed\" is no single point, but has each structure converged again in HSE06. At each charge DFT relaxed starting structures about the site. Where a first round of those gave a form of the wanted sort, with an even number of electrons, a learned potential proposed more. The lowest form of that sort was taken, which needn't be the lowest in the cell. Where hops were searched, it then settled, step by step, into any lower minimum that it reaches with its charge kept, either over less than 0.2 eV or, if that minimum is no hop away, by a way no higher than its lowest hop. The film wasn't annealed about it. Only whole, neutral N₂ was searched. The first starts lay within about 3.5 Å of the chosen O, and were followed wherever they relaxed to. No dispersion correction was added, which would lower a molecule's energy in the film. Its turning and rattling are treated as harmonic vibrations, which is crude in a wide void. A formation energy counts from the free molecule at rest. A site that has no such form, as one that traps nothing, has no value. Two sites that lead to one form count once. Each quantity is over the sites that have it in all the methods shown, if there are at least four, and a method that lacks over a fifth of its sites isn't shown. Any groups are by the metals about the defect's anion, or for a level or a filling about the O that was taken out.", "film's_making": "The film is modelled by 8 cubic, periodic and stoichiometric cells of 171 atoms, with no surface and no hydrogen of their own. A learned potential cooled each from a melt, at 10 K/ps from 1,900 to 700 K, at no pressure. r²SCAN relaxed the cells to zero pressure, though a cube keeps a shear stress of about 1 GPa, and aged them: it put a vacancy (neutral, and +2) or a proton at each O, or a hydride beside each metal atom, relaxed, undid that and relaxed again, and kept any form that was over 0.04 eV lower with no O–O or metal–metal bond. A wider search can still find lower ones. A sputtered or ALD film isn't made so, and its structure may differ.", "known_errors": {"levels": "At 30 sites of ten such defects in three compositions, r²SCAN's search was repeated with up to twice the starts and other random shakes. Of their 55 forms, 51 kept their energy within 0.05 eV. The other four differed by 0.3 to 0.5 eV (20 to 35% of r²SCAN's mean gap), two each way, so a search can miss a lower form. In cells four times as large, relaxed again in r²SCAN at the lower cutoff and with no new search, 55 formation energies moved by 0.13 eV, and 39 levels by 0.12 (root mean squares; both about 9% of that gap). Those of charged added O, of two holes and of two trapped electrons moved by up to 0.5. At the same structures, 16 r²SCAN levels differed in VASP by 0.04 eV, and 47 formation energies by 0.08 (root mean squares; 3 and 6% of that gap)."}, "lab_check": {"levels": "No energy or level of this defect in an amorphous film was compared with a measurement, so those and their trends with composition are unchecked."}, "density_g/cm³": 6.1, "sites": "8 in 8 cells, each an O that was chosen beside its cell's widest void", "of_which_had_their_hops_searched,_and_so_could_settle_lower": 8, "mean_gap_eV": {"r²SCAN": 1.25, "HSE06": 2.33, "DD-PBE0": 3.19, "HISS": 3.26, "HSE06, relaxed": 2.4}, "the formation energy at charge 0, in eV": {"sites": 7, "mean": {"r²SCAN": 0.92, "HSE06": 1.25, "DD-PBE0": 1.22, "HISS": 1.07, "HSE06, relaxed": 1.25}, "standard_deviation": {"r²SCAN": 0.64, "HSE06": 0.67, "DD-PBE0": 0.66, "HISS": 0.62, "HSE06, relaxed": 0.67}, "least": {"r²SCAN": -0.1, "HSE06": 0.18, "DD-PBE0": 0.17, "HISS": 0.12, "HSE06, relaxed": 0.17}, "most": {"r²SCAN": 1.79, "HSE06": 2.13, "DD-PBE0": 2.09, "HISS": 1.92, "HSE06, relaxed": 2.14}}}